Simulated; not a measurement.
{"step": "SiH2OCH(CH3)2* → CH3CH(CH3)O* + SiH2*", "face": "C54-TiSi₂(131)", "method": "r²SCAN+rVV10 single points in two plane-wave PAW programs, our DFT code and VASP 6.6.1 (at 600 eV, mostly on its GW or hard potentials, with real-space projectors and from a rough start in RPBE), on a saddle and the minima on its two sides, as rev-vdW-DF2 made them from a learned potential's path. They share the slab of 72 atoms, the k-mesh and the smearing. Both values are without spin, so that they can be compared. rev-vdW-DF2 found no moment at the saddle, though r²SCAN may have a lower, magnetic state. The minima needn't be the lowest states of the reactants and products, and a star marks what is adsorbed. This tests the programs, and says nothing of the functional's own error.", "bonded": {"before": "O to 1 Ti; Si to 3 Si and 2 Ti; H to 1 Ti", "top": "O to 1 Ti; Si to 3 Si and 2 Ti; H to 1 Ti", "after": "O to 1 Ti; Si to 3 Si and 2 Ti; H to 1 Ti"}, "top_above_the_minimum_before_it_eV": {"our DFT code": 0.266, "VASP": 0.262, "difference": "0.004 eV, 1.5% of their mean size"}, "top_above_the_minimum_after_it_eV": {"our DFT code": 0.4, "VASP": 0.408, "difference": "0.008 eV, 2.0% of their mean size"}, "run_times": ["r²SCAN+rVV10 single point on a slab in our DFT code, with a search for lower electronic states, 3 runs (86 atoms): 114 to 297 s each on 16 vCPUs (AMD EPYC, Intel Xeon)."]}